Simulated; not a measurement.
{"subject": "Diffusion of Nb's own atoms along the Σ3 (111)[1-10] symmetric tilt boundary of Nb (bcc)", "series": ["Solutes and the host's own atoms diffusing along the Σ3 (111)[1-10] symmetric tilt boundary of Nb (bcc), in which the moving element changes", "Diffusion of the host's own atoms along grain boundaries of Nb (bcc), in which the boundary changes", "Diffusion of the host's own atoms along the Σ3 (111)[1-10] symmetric tilt boundary of metals, in which the host changes"], "method": "Plane-wave PAW r²SCAN, at a cutoff of 330 eV, with no spin–orbit coupling, zero-point energy, tunnelling or entropy. The periodic cell has 112 sites and one defect, 9.3 Å from its images. Its size is fixed, as are the atoms at its second boundary, 13.5 Å away. The perfect crystal's cell has 128 sites, and meshes that are about as dense. A learned potential proposed the defect's forms and the hops between them, some of several atoms at once, within about 4.5 Å of the boundary. An optimiser of ours then relaxed on r²SCAN's forces the forms that might be lowest, and the forms and saddles of the lowest routes, aiming at 0.03 eV/Å, on 6 k-points and with a Gaussian smearing of 0.25 eV. Those runs had no spin. Hops in which atoms pass from site to site in a ring round the cell were left out. Each relaxed hop was traced from end to end, in steps that move no atom by more than about 1 Å, so a short one may have no points but its ends and its top. No frequencies were calculated. Each energy is a single point on 30 k-points, with a search for lower electronic states, extrapolated from a smearing of 0.15 eV. There the program solves a few k-points and interpolates to the rest, and the search's trials take a coarser mesh. The other methods are such single points on r²SCAN's deciding structures, on 30 k-points, scaled to their own volume of Nb: PBEsol (300 eV, lengths × 0.99) and RPBE (300 eV, lengths × 1.0079). Lengths, charges and moments are r²SCAN's. A route is a chain of hops that carries the defect on without end, at least partly along the named direction, and its migration barrier is its highest point over that defect's lowest form. An activation energy adds the cost of forming that defect, with the host's atoms taken from or given to the perfect crystal.", "known_errors": "In random cases without a gap, a second search, twice as hard and on another potential, changed the easiest direction's value by 0.03 eV on average (2% of the mean value), and by over 0.1 eV in 4 of 32, and the other direction's by 0.02 eV on average (1% of the mean value), and by over 0.1 eV in 3 of 32. In tests, mostly of metals' grain boundaries, a new search in a cell of about twice the area changed the easiest direction's value by 0.15 eV on average (8% of the mean value), and by over 0.1 eV in 7 of 12, and the other direction's by 0.13 eV on average (6% of the mean value), and by over 0.1 eV in 3 of 11. One ordered boundary or interface at 0 K isn't a real one, which is more disordered and has many routes.", "lab_check": "This sort missed its lab check, of activation energies in metals. Differences between guests in one metal were off by 0.41 eV, or 148% of their measured size. Differences between metals' self-diffusion were off by 0.50 eV, or 54% of their measured size. Most guests' measurements are of the triple product, which includes segregation, and were compared with the route's top over the guest in the perfect crystal. The median of three of our higher-energy boundaries stood for a polycrystal. Each was taken in its easiest direction, though a real polycrystal needs the harder ones too.", "clean_boundary": {"method": "r²SCAN", "crystal": "bcc", "sigma": 3, "disorientation_deg": 60.0, "energy_J_m2": 1.384, "excess_volume_A": 0.11, "work_of_separation_J_m2": 3.64, "roomiest_hole_radius_A": 2.14, "roomiest_hole_radius_in_the_bulk_A": 1.85, "repeat_in_coincidence_cells": 1, "found_by": "A search of 2,917 trials on interatomic potentials, ranked by the learned PET-MAD, varied the grains' slide, the boundary's number of atoms and its repeat, at the crystal's composition. r²SCAN relaxed the lowest candidates, and this is the lowest of those that ended soundly, or the simplest that ties with it. Another form lies within 3% of its energy."}, "doubts": ["Some of these results are doubtful; see the notes after them."], "in_the_perfect_crystal": [{"defect": "the Nb vacancy", "searched": {"PET-MAD": {"starts": 5, "forms": 1, "paths": 2}, "r²SCAN": {"forms": 1, "paths": 1}}, "forms": [{"form": "A", "emptiest_Nb_site_before_it_was_emptied": {"neighbours_A": {"Nb": [2.86, 2.86, 2.86, 2.86, 2.86, 2.86, 2.86, 2.86, 3.3, 3.3, 3.3, 3.3, 3.3, 3.3]}, "next_atom_beyond_those_A": 4.67, "Voronoi_volume_A3": 18.0}, "nearest_atom_to_that_site_now_A": 2.72, "over_the_lowest_form_eV": {"r²SCAN": 0.0}}], "formation_energy_eV": {"r²SCAN": 2.8, "PBEsol": 2.87, "RPBE": 2.64}, "main_hops": [{"hop": 1, "between_forms": ["A", "A"], "atoms_that_move_A": [["Nb", 2.6]], "Nb_at_the_top": {"neighbours_A": {"Nb": [2.83, 2.83, 2.83, 2.83, 2.83, 2.83]}, "next_atom_beyond_those_A": 3.49, "Voronoi_volume_A3": 22.1, "Bader_charge_e": 0.1}}], "lowest_route_in_any_direction": {"hops_in_a_repeat": 1, "repeat_A": 2.86, "highest_hop": 1}}, {"defect": "the Nb interstitial", "searched": {"PET-MAD": {"starts": 35, "forms": 2, "paths": 166}, "r²SCAN": {"forms": 1, "paths": 4, "further_tops_looked_at": 3}}, "forms": [{"form": "A", "Nb_atom_farthest_off_a_site": {"neighbours_A": {"Nb": [2.44, 2.44, 2.77, 2.77, 2.78, 2.82, 2.83, 2.83]}, "next_atom_beyond_those_A": 3.57, "Voronoi_volume_A3": 16.4, "from_the_nearest_Nb_site_A": 1.34, "Bader_charge_e": -0.37}, "host_atoms_well_off_their_sites": 3, "over_the_lowest_form_eV": {"r²SCAN": 0.0}}], "formation_energy_eV": {"r²SCAN": 3.86, "PBEsol": 4.25, "RPBE": 3.93}, "main_hops": [{"hop": 1, "between_forms": ["A", "A"], "atoms_that_move_A": [["Nb", 2.38], ["Nb", 1.29], ["Nb", 1.03], ["Nb", 0.93], ["Nb", 0.91]], "Nb_at_the_top": {"neighbours_A": {"Nb": [2.35, 2.47, 2.57, 2.63, 2.83, 2.92, 2.97]}, "next_atom_beyond_those_A": 3.17, "Voronoi_volume_A3": 16.2, "Bader_charge_e": -0.41}, "top_over_its_two_ends_eV": {"r²SCAN": [0.22, 0.22]}, "top_over_the_lowest_form_eV": {"r²SCAN": 0.22}}], "lowest_route_in_any_direction": {"hops_in_a_repeat": 2, "repeat_A": 2.73, "highest_hop": 1, "migration_barrier_eV": {"r²SCAN": 0.22, "PBEsol": 0.21, "RPBE": 0.23}}}], "at_the_boundary": [{"defect": "the Nb vacancy", "searched": {"PET-MAD": {"starts": 41, "forms": 14, "paths": 102}, "r²SCAN": {"forms": 4, "paths": 9, "further_tops_looked_at": 10}}, "forms": [{"form": "A", "emptiest_Nb_site_before_it_was_emptied": {"height_A": 1.87, "neighbours_A": {"Nb": [2.75, 2.79, 2.79, 2.88, 2.88, 2.89, 2.94, 3.12, 3.31, 3.36, 3.38, 3.39, 3.45]}, "next_atom_beyond_those_A": 3.79, "Voronoi_volume_A3": 19.2}, "nearest_atom_to_that_site_now_A": 1.63, "host_atoms_well_off_their_sites": 3, "over_the_lowest_form_eV": {"r²SCAN": 0.0}}, {"form": "B", "emptiest_Nb_site_before_it_was_emptied": {"height_A": 1.22, "neighbours_A": {"Nb": [2.49, 2.68, 2.75, 2.79, 2.79, 2.81, 2.94, 3.15, 3.16, 3.17, 3.19]}, "next_atom_beyond_those_A": 3.85, "Voronoi_volume_A3": 17.2}, "nearest_atom_to_that_site_now_A": 1.74, "host_atoms_well_off_their_sites": 2, "over_the_lowest_form_eV": {"r²SCAN": 0.13}}], "formation_energy_eV": {"r²SCAN": -0.27, "PBEsol": -0.19, "RPBE": -0.2}, "main_hops": [{"hop": 1, "between_forms": ["B", "A"], "atoms_that_move_A": [["Nb", 0.95], ["Nb", 0.91], ["Nb", 0.88]], "Nb_at_the_top": {"height_A": 1.52, "neighbours_A": {"Nb": [2.79, 2.83, 2.86, 2.92, 3.0, 3.02, 3.1, 3.1, 3.23, 3.29, 3.29, 3.41]}, "next_atom_beyond_those_A": 3.71, "Voronoi_volume_A3": 20.4, "Bader_charge_e": 0.22}, "top": "Its higher end, as no barrier was found between the two.", "top_over_its_two_ends_eV": {"r²SCAN": [0.0, 0.13]}, "top_over_the_lowest_form_eV": {"r²SCAN": 0.13}}, {"hop": 2, "between_forms": ["B", "A"], "atoms_that_move_A": [["Nb", 0.89], ["Nb", 0.87], ["Nb", 0.86]], "Nb_at_the_top": {"height_A": 1.36, "neighbours_A": {"Nb": [2.75, 2.8, 2.81, 2.85, 2.85, 2.88, 3.03, 3.03, 3.25, 3.28, 3.29, 3.39]}, "next_atom_beyond_those_A": 4.13, "Voronoi_volume_A3": 19.0, "Bader_charge_e": 0.01}, "top_over_its_two_ends_eV": {"r²SCAN": [0.12, 0.25]}, "top_over_the_lowest_form_eV": {"r²SCAN": 0.25}}], "lowest_route_along_[1-10]": {"hops_in_a_repeat": 2, "repeat_A": {"[1-10]": 2.34, "[11-2]": 4.05}, "highest_hop": 2, "migration_barrier_eV": {"r²SCAN": 0.25, "PBEsol": 0.29, "RPBE": 0.23}}, "lowest_route_along_[11-2]": {"hops_in_a_repeat": 2, "repeat_A": {"[1-10]": 2.34, "[11-2]": 4.05}, "highest_hop": 2, "migration_barrier_eV": {"r²SCAN": 0.25, "PBEsol": 0.29, "RPBE": 0.23}}}, {"defect": "the Nb interstitial", "searched": {"PET-MAD": {"starts": 151, "forms": 20, "paths": 1776}, "r²SCAN": {"forms": 14, "paths": 5, "further_tops_looked_at": 23}}, "forms": [{"form": "A", "Nb_atom_farthest_off_a_site": {"height_A": 0.0, "neighbours_A": {"Nb": [2.47, 2.47, 2.78, 2.78, 2.81, 2.88, 2.91, 2.93, 2.94, 3.1, 3.12]}, "next_atom_beyond_those_A": 3.83, "Voronoi_volume_A3": 16.1, "from_the_nearest_Nb_site_A": 1.88, "Bader_charge_e": -0.13}, "host_atoms_well_off_their_sites": 1, "over_the_lowest_form_eV": {"r²SCAN": 0.0}}, {"form": "B", "Nb_atom_farthest_off_a_site": {"height_A": 0.35, "neighbours_A": {"Nb": [2.46, 2.54, 2.74, 2.81, 2.84, 2.86, 2.95, 3.02, 3.06]}, "next_atom_beyond_those_A": 3.13, "Voronoi_volume_A3": 16.5, "from_the_nearest_Nb_site_A": 1.68, "Bader_charge_e": -0.18}, "host_atoms_well_off_their_sites": 5, "over_the_lowest_form_eV": {"r²SCAN": 0.01}}, {"form": "C", "Nb_atom_farthest_off_a_site": {"height_A": 0.33, "neighbours_A": {"Nb": [2.46, 2.54, 2.75, 2.8, 2.83, 2.86, 2.98, 3.01, 3.06, 3.15, 3.19]}, "next_atom_beyond_those_A": 3.52, "Voronoi_volume_A3": 16.6, "from_the_nearest_Nb_site_A": 1.66, "Bader_charge_e": -0.17}, "host_atoms_well_off_their_sites": 5, "over_the_lowest_form_eV": {"r²SCAN": 0.02}}, {"form": "D", "Nb_atom_farthest_off_a_site": {"height_A": 0.26, "neighbours_A": {"Nb": [2.44, 2.52, 2.75, 2.75, 2.79, 2.84, 2.95, 2.99, 3.07, 3.1, 3.14]}, "next_atom_beyond_those_A": 3.7, "Voronoi_volume_A3": 16.2, "from_the_nearest_Nb_site_A": 1.66, "Bader_charge_e": -0.16}, "host_atoms_well_off_their_sites": 2, "over_the_lowest_form_eV": {"r²SCAN": 0.04}}, {"form": "E", "Nb_atom_farthest_off_a_site": {"height_A": 0.26, "neighbours_A": {"Nb": [2.44, 2.52, 2.76, 2.76, 2.78, 2.85, 2.97, 2.97, 3.05, 3.1, 3.15]}, "next_atom_beyond_those_A": 3.68, "Voronoi_volume_A3": 16.2, "from_the_nearest_Nb_site_A": 1.69, "Bader_charge_e": -0.17}, "host_atoms_well_off_their_sites": 2, "over_the_lowest_form_eV": {"r²SCAN": 0.05}}, {"form": "F", "Nb_atom_farthest_off_a_site": {"height_A": 0.24, "neighbours_A": {"Nb": [2.44, 2.5, 2.73, 2.78, 2.82, 2.84, 2.88, 3.06, 3.08, 3.09, 3.09]}, "next_atom_beyond_those_A": 3.59, "Voronoi_volume_A3": 16.1, "from_the_nearest_Nb_site_A": 1.71, "Bader_charge_e": -0.18}, "host_atoms_well_off_their_sites": 2, "over_the_lowest_form_eV": {"r²SCAN": 0.06}}, {"form": "G", "Nb_atom_farthest_off_a_site": {"height_A": 0.15, "neighbours_A": {"Nb": [2.45, 2.48, 2.71, 2.81, 2.87, 2.89, 2.89, 2.97, 3.07, 3.11, 3.12]}, "next_atom_beyond_those_A": 3.61, "Voronoi_volume_A3": 16.2, "from_the_nearest_Nb_site_A": 1.78, "Bader_charge_e": -0.21}, "host_atoms_well_off_their_sites": 3, "over_the_lowest_form_eV": {"r²SCAN": 0.06}}, {"form": "H", "Nb_atom_farthest_off_a_site": {"height_A": 0.29, "neighbours_A": {"Nb": [2.45, 2.52, 2.77, 2.8, 2.82, 2.83, 2.94, 3.0, 3.07, 3.12, 3.14]}, "next_atom_beyond_those_A": 3.66, "Voronoi_volume_A3": 16.4, "from_the_nearest_Nb_site_A": 1.65, "Bader_charge_e": -0.18}, "host_atoms_well_off_their_sites": 4, "over_the_lowest_form_eV": {"r²SCAN": 0.11}}, {"form": "I", "Nb_atom_farthest_off_a_site": {"height_A": 0.37, "neighbours_A": {"Nb": [2.44, 2.64, 2.72, 2.92, 3.08, 3.16]}, "next_atom_beyond_those_A": 3.19, "Voronoi_volume_A3": 19.7, "from_the_nearest_Nb_site_A": 1.83, "Bader_charge_e": 0.0}, "host_atoms_well_off_their_sites": 2, "over_the_lowest_form_eV": {"r²SCAN": 0.86}}], "formation_energy_eV": {"r²SCAN": 0.41, "PBEsol": 0.59, "RPBE": 0.47}, "main_hops": [{"hop": 1, "between_forms": ["E", "A"], "atoms_that_move_A": [["Nb", 0.96]], "Nb_at_the_top": {"height_A": 1.37, "neighbours_A": {"Nb": [2.73, 2.77, 2.78, 2.98, 2.98, 3.02, 3.1, 3.1, 3.23, 3.36, 3.41]}, "next_atom_beyond_those_A": 3.52, "Voronoi_volume_A3": 19.8, "Bader_charge_e": 0.04}, "top_over_its_two_ends_eV": {"r²SCAN": [0.1, 0.15]}, "top_over_the_lowest_form_eV": {"r²SCAN": 0.15}}, {"hop": 2, "between_forms": ["F", "A"], "atoms_that_move_A": [["Nb", 1.04]], "Nb_at_the_top": {"height_A": 1.39, "neighbours_A": {"Nb": [2.72, 2.75, 2.75, 2.94, 3.01, 3.01, 3.1, 3.18, 3.19, 3.36, 3.42]}, "next_atom_beyond_those_A": 3.55, "Voronoi_volume_A3": 19.8, "Bader_charge_e": 0.03}, "top_over_its_two_ends_eV": {"r²SCAN": [0.1, 0.15]}, "top_over_the_lowest_form_eV": {"r²SCAN": 0.15}}, {"hop": 3, "between_forms": ["A", "I"], "atoms_that_move_A": [["Nb", 1.83], ["Nb", 0.92]], "Nb_at_the_top": {"height_A": 0.66, "neighbours_A": {"Nb": [2.47, 2.59]}, "next_atom_beyond_those_A": 2.91, "Voronoi_volume_A3": 19.9, "Bader_charge_e": -0.07}, "top_over_its_two_ends_eV": {"r²SCAN": [1.07, 0.21]}, "top_over_the_lowest_form_eV": {"r²SCAN": 1.07}}, {"hop": 4, "between_forms": ["A", "I"], "atoms_that_move_A": [["Nb", 2.06], ["Nb", 1.03]], "Nb_at_the_top": {"height_A": 0.69, "neighbours_A": {"Nb": [2.46, 2.56]}, "next_atom_beyond_those_A": 2.86, "Voronoi_volume_A3": 19.8, "Bader_charge_e": -0.09}, "top_over_its_two_ends_eV": {"r²SCAN": [1.12, 0.26]}, "top_over_the_lowest_form_eV": {"r²SCAN": 1.12}}, {"hop": 5, "between_forms": ["E", "F"], "atoms_that_move_A": [["Nb", 2.61], ["Nb", 2.59], ["Nb", 0.84]], "Nb_at_the_top": {"height_A": 0.03, "neighbours_A": {"Nb": [2.59, 2.67, 2.68, 2.73, 2.82, 2.84, 2.9, 3.15, 3.27, 3.36, 3.4]}, "next_atom_beyond_those_A": 3.85, "Voronoi_volume_A3": 18.4, "Bader_charge_e": -0.09}, "top_over_its_two_ends_eV": {"r²SCAN": [1.09, 1.09]}, "top_over_the_lowest_form_eV": {"r²SCAN": 1.14}}], "lowest_route_along_[1-10]": {"hops_in_a_repeat": 2, "repeat_A": {"[1-10]": 4.67, "[11-2]": 0.0}, "highest_hop": 4, "migration_barrier_eV": {"r²SCAN": 1.12, "PBEsol": 1.11, "RPBE": 1.08}}, "lowest_route_along_[11-2]": {"hops_in_a_repeat": 3, "repeat_A": {"[1-10]": 2.34, "[11-2]": 4.05}, "highest_hop": 5, "migration_barrier_eV": {"r²SCAN": 1.14, "PBEsol": 1.11, "RPBE": 1.08}}}], "no_result": "These searches give no activation energy along the boundary.", "notes_on_the_results": {"doubts": ["For the Nb vacancy, at the boundary: its formation energy is negative, so the clean boundary isn't in its lowest structure, and no activation energy is given.", "For the Nb interstitial, at the boundary: at its highest point along [1-10] the two sides have sheared by 0.5 Å, which one defect couldn't do to a wide boundary, so that barrier may depend on the cell's width."]}, "run_times": ["search for forms and paths on the learned potential PET-MAD, 2 runs (111 to 113 atoms): 409 to 2,274 s each on 16 vCPUs (AMD EPYC).", "r²SCAN relaxations of forms, paths and saddles in the DFT code, 62 runs (111 to 129 atoms): 102 to 3,054 s each on 8 vCPUs (AMD EPYC, Intel Xeon).", "search for forms and paths on the learned potential PET-MAD, 29 runs (111 to 129 atoms): 3 to 3,168 s each on 8 vCPUs (AMD EPYC, Intel Xeon).", "r²SCAN single point, with a search for lower electronic states, in the DFT code, 18 runs (111 to 113 atoms): 741 to 2,542 s each on 8 vCPUs (AMD EPYC, Intel Xeon).", "PBEsol stresses of the perfect crystal, for its lattice, in the DFT code (1 atoms): 9 s on 16 vCPUs (AMD EPYC).", "PBEsol single point, with a search for lower electronic states, in the DFT code, 8 runs (111 to 113 atoms): 334 to 1,347 s each on 8 vCPUs (AMD EPYC, AMD EPYC 9755, Intel Xeon).", "RPBE stresses of the perfect crystal, for its lattice, in the DFT code (1 atoms): 7 s on 16 vCPUs (AMD EPYC).", "RPBE single point, with a search for lower electronic states, in the DFT code, 8 runs (111 to 113 atoms): 465 to 714 s each on 8 vCPUs (AMD EPYC, AMD EPYC 9755, Intel Xeon).", "r²SCAN single point, with a search for lower electronic states, in the DFT code, 5 runs (127 to 129 atoms): 26 to 42 s each on one H100.", "PBEsol single point, with a search for lower electronic states, in the DFT code, 5 runs (127 to 129 atoms): 12 to 15 s each on one H100.", "RPBE single point, with a search for lower electronic states, in the DFT code, 5 runs (127 to 129 atoms): 15 to 23 s each on one H100."]}